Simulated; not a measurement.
{"material": "Im-3m Ta(110) on Pnma Zr₃N₄(101)", "family": "metals on semiconductors and insulators", "design": {"substrate": "Zr3N4", "film": "Ta", "fit": 1}, "method": "One abrupt interface between two stoichiometric slabs in vacuum, at 0 K, with the film strained to the substrate. Indices are on the axes of each space group's standard setting. Each crystal was relaxed beforehand in r²SCAN+rVV10 in VASP. The learned potential PET-MAD ranked its faces and endings, and with D3 chose the arrangement, and but for magnetic metals and some other magnets set the film's thinning and inner displacements and each slab's far face, which DFT holds as they are. r²SCAN+rVV10 in our DFT code (PAW, 480 eV, dipole correction) relaxed up to 6 Å on each side of the interface, and the same atoms of each slab alone, for up to three pairs of endings. The values are those of the pair with the highest work of separation less the cost of its two cuts, which is the potential's less what the bare slabs gain in DFT. Band edges are those of the unstrained bulk crystals in HSE06, plus any spin–orbit shift from r²SCAN in VASP, lined up by the atoms' potentials in each slab's middle, and followed to the interface along any field there.", "check_against_measurements": {"summary": "The barriers were compared with published measurements on 249 pairs, whatever face was measured and with a pair's two barriers related by its measured gap, and were 0.45 eV off for electrons and 0.53 for holes (root mean square), with the largest misses on wide gaps. Their differences between two substrates under one metal beat predicting none, though for electrons only narrowly without the gaps of over 5 eV, but those between two metals on one substrate didn't: they were 0.44 eV off against 0.38, though 70% of those measured at 0.2 eV or more had the right sign. The works were compared with those of 62 pairs, mostly from liquid drops on ceramics or glass and then raised by 28% (the median by which the solid metals' calculated surface energies exceed their liquids' measured surface tensions), and were 0.76 J/m² too high on average, most of all on nitrides, SiC and diamond, and their differences were worse than predicting none (1.04 against 0.54 J/m²). The dipole is unchecked. Where two metals' barriers were calculated to differ by 0.65 eV or more, the measured difference was typically a third of that, so a ranking of metals is the calculation's, and may not hold in real contacts. The 25 electron barriers that were calculated at 0.6 eV or less, with 1.5 eV or more for holes, were 0.5 eV too low on average. About a fifth of the library was added after this comparison: most of its magnets, ordered alloys and semimetals, every crystal of over 24 atoms, and those with Pr, Nd or a noble gas. Eleven electron barriers with those metals, seven of them Cr's, were then 0.77 eV off, or 0.43 without Cr on BN, which was 2.2 eV too low. Three more were stopped unfinished.", "properties": {"electron barrier": {"bar": "missed, with an error in a change of substrate of 0.63 eV, against a bar of 0.40 and 1.31 for predicting no change", "least_change_taken_as_resolved": "0.65 eV"}, "hole barrier": {"bar": "missed, with an error in a change of substrate of 0.80 eV, against a bar of 0.40 and 1.71 for predicting no change", "least_change_taken_as_resolved": "0.8 eV"}}, "failed": {"a barrier's change between two metals on one substrate": "an error of 0.44 eV, against a bar of 0.40 and 0.38 for predicting no change", "work of separation": "an error in a change of 1.04 J/m², against a bar of 0.45 and 0.54 for predicting no change"}}, "known_limit": "Against measurements of liquid metals on crystals with a gap, this method's works of separation did worse than predicting no change. They are those of ideal, clean faces, and can be many times the measured ones, above all on diamond, SiC and nitrides.", "warnings": ["Only those faces of Zr₃N₄ that have small cells were tried, so it may have one of lower energy.", "Nothing tests how far the two crystals would react in time, or whether this interface could be grown. Other faces, endings or oxygen contents can give very different values."], "caution": "Some of these results are doubtful; see the notes after them.", "substrate": {"formula": "Zr3N4", "space_group": "Pnma", "lattice_lengths_A": [9.764, 3.279, 10.813], "face": "(101)", "cells_in_the_ending": 1, "outer_planes_before_relaxing": "N, Zr₂ at 0.9 Å, N₂ at 1.4 Å, ZrN₂ at 1.9 Å", "on_the_relaxed_bare_face": "each element's outermost atom lies at a depth of 0.0 Å for N and 0.8 Å for Zr", "hse06_gap_eV": 1.95, "r2scan_rvv10_gap_without_spin_orbit_coupling_eV": 1.4, "spin_orbit_coupling_included": true, "bare_ionisation_energy_eV": 5.1, "bare_electron_affinity_eV": 3.14}, "film": {"formula": "Ta", "space_group": "Im-3m", "lattice_lengths_A": [3.294, 3.294, 3.294], "face": "(110)", "cells_in_the_ending": 1, "outer_planes_before_relaxing": "Ta, Ta at 2.3 Å", "note": "The lattice lengths are the unstrained crystal's, and the bare levels the strained film's.", "bare_work_function_eV": 4.91}, "fit": "6 cells of Ta(110) on 1 of Zr₃N₄(101), with [001] along [010], in 47.8 Å² and 142 atoms; the film is strained by +4.2% and −0.4% in the plane and −1.7% along its normal", "values": {"electron_barrier_eV": -0.05, "hole_barrier_eV": 2.01, "work_of_separation_J_per_m2": 2.87, "shortest_distance_across_A": 2.07, "interface_dipole_eV": 1.82}, "standard_errors": {"electron_barrier_eV": 0.2, "hole_barrier_eV": 0.2, "interface_dipole_eV": 0.2}, "definitions": {"electron_barrier_eV": "The substrate's conduction edge less the Fermi level.", "hole_barrier_eV": "The Fermi level less the substrate's valence edge.", "work_of_separation_J_per_m2": "The energy to part the interface into two relaxed slabs, with the film still strained.", "shortest_distance_across_A": "The shortest distance between an atom of the substrate and one of the film.", "interface_dipole_eV": "How far joining raises the film's levels against the substrate's, from where a common vacuum level puts them.", "standard_errors": "Rough allowances for tied endings, a field in a slab, charge in r²SCAN's bands or a semimetal's gap on the k-mesh. They aren't statistical, and leave out the method's own error."}, "search": ["the learned potential PET-MAD, with D3's dispersion, relaxed 32 placings, and has a work of separation of 3.28 J/m² for this one", "Zr₃N₄ ends, before relaxing and in one cell of its face, in N, Zr₂ at 0.9 Å, N₂ at 1.4 Å, ZrN₂ at 1.9 Å"], "other_endings": [], "bonding": "shortest distance across 2.07 Å (Ta–N, the film's atom first); contacts within 1.17 times their covalent radii and 0.7 Å of both atoms' shortest: Ta–N 16.7 per nm² at 2.07–2.35 Å, Ta–Zr 6.3 per nm² at 2.94–3.58 Å", "structure": {"cell_A": [[3.279, 0.0, 0.0], [0.0, 14.57, 0.0], [0.0, 0.0, 53.76]], "symbols": "N Zr Zr N N Zr N N Zr N Zr N N Zr Zr N N Zr N Zr N N Zr N N Zr Zr N N Zr Zr N N Zr N N Zr N Zr N N Zr Zr N N Zr N Zr N N Zr N N Zr Zr N N Zr Zr N N Zr N N Zr N Zr N N Zr Zr N N Zr N Zr N N Zr N N Zr Zr N N Zr Zr N N Zr N N Zr N Zr N N Zr Zr N N Zr N Zr N N Zr N N Zr Zr N Ta Ta Ta Ta Ta Ta Ta Ta Ta Ta Ta Ta Ta Ta Ta Ta Ta Ta Ta Ta Ta Ta Ta Ta Ta Ta Ta Ta Ta Ta", "substrate_atoms": 112, "positions_from_the_learned_potential_A": [[2.46, 7.88, 7.07], [2.46, 5.96, 7.83], [0.82, 8.95, 7.87], [2.46, 10.61, 8.26], [2.46, 3.89, 8.46], [0.82, 12.12, 8.73], [2.46, 13.55, 8.75], [0.82, 6.22, 8.98], [2.46, 0.86, 9.56], [0.82, 8.76, 9.93], [0.82, 4.02, 9.78], [0.82, 1.89, 10.23], [0.82, 11.64, 10.72], [2.46, 9.77, 10.76], [0.82, 6.84, 11.09], [2.46, 5.14, 11.09], [2.46, 0.16, 11.48], [2.46, 12.65, 11.84], [2.46, 7.93, 11.88], [0.82, 1.16, 12.37], [2.46, 10.57, 12.85], [0.82, 3.22, 12.92], [2.46, 4.52, 13.12], [0.82, 13.14, 13.35], [0.82, 6.15, 13.61], [2.46, 7.76, 13.91], [0.82, 10.9, 14.12], [2.46, 1.22, 14.17], [0.82, 8.9, 14.87], [2.46, 13.8, 14.92], [0.82, 2.36, 15.13], [2.46, 3.98, 15.43], [2.46, 11.56, 15.69], [0.82, 5.61, 15.92], [2.46, 6.91, 16.12], [0.82, 14.13, 16.2], [2.46, 9.03, 16.69], [0.82, 2.24, 17.2], [0.82, 12.02, 17.27], [0.82, 9.97, 17.6], [0.82, 5.06, 17.98], [2.46, 3.24, 18.05], [0.82, 0.34, 18.24], [2.46, 13.09, 18.31], [2.46, 8.18, 18.69], [2.46, 6.13, 19.02], [2.46, 1.34, 19.09], [0.82, 9.12, 19.6], [2.46, 4.02, 20.09], [0.82, 11.24, 20.17], [2.46, 12.54, 20.37], [0.82, 6.6, 20.6], [0.82, 14.17, 20.86], [2.46, 1.22, 21.16], [0.82, 4.35, 21.37], [2.46, 9.25, 21.42], [0.82, 2.36, 22.12], [2.46, 7.25, 22.17], [0.82, 10.39, 22.38], [2.46, 12.0, 22.68], [2.46, 5.01, 22.94], [0.82, 13.63, 23.17], [2.46, 0.36, 23.37], [0.82, 7.58, 23.44], [2.46, 2.48, 23.94], [0.82, 10.27, 24.44], [0.82, 5.47, 24.52], [0.82, 3.43, 24.85], [0.82, 13.09, 25.23], [2.46, 11.27, 25.29], [0.82, 8.36, 25.49], [2.46, 6.54, 25.55], [2.46, 1.63, 25.94], [2.46, 14.16, 26.27], [2.46, 9.37, 26.34], [0.82, 2.58, 26.85], [2.46, 12.05, 27.34], [0.82, 4.7, 27.42], [2.46, 6.0, 27.61], [0.82, 0.05, 27.84], [0.82, 7.63, 28.11], [2.46, 9.24, 28.41], [0.82, 12.38, 28.61], [2.46, 2.7, 28.66], [0.82, 10.38, 29.37], [2.46, 0.71, 29.42], [0.82, 3.84, 29.62], [2.46, 5.46, 29.92], [2.46, 13.04, 30.19], [0.82, 7.09, 30.42], [2.46, 8.4, 30.95], [0.82, 0.98, 30.67], [2.46, 10.57, 31.29], [0.82, 3.62, 31.74], [0.83, 13.46, 31.65], [0.82, 11.49, 32.2], [0.82, 6.48, 32.56], [2.46, 4.87, 32.23], [0.8, 1.7, 32.66], [2.47, 14.3, 32.74], [2.46, 9.97, 33.5], [2.46, 7.96, 33.34], [2.44, 1.9, 33.91], [0.82, 10.89, 34.39], [2.46, 4.68, 34.27], [0.82, 12.99, 35.12], [2.45, 14.37, 34.82], [0.82, 7.94, 34.91], [0.81, 1.41, 36.36], [2.46, 3.01, 35.62], [0.82, 5.76, 34.96], [0.82, 4.35, 36.57], [2.45, 5.48, 46.69], [0.82, 5.49, 44.53], [2.46, 5.48, 42.2], [0.82, 5.58, 39.94], [2.46, 5.55, 37.65], [2.45, 10.34, 46.69], [0.82, 10.34, 44.53], [2.46, 10.34, 42.2], [0.81, 10.34, 39.77], [2.45, 10.42, 37.52], [0.81, 7.91, 46.69], [2.45, 7.91, 44.53], [0.82, 7.91, 42.2], [2.45, 7.99, 39.71], [0.82, 8.09, 36.93], [2.45, 0.63, 46.69], [0.82, 0.63, 44.53], [2.46, 0.63, 42.2], [0.81, 0.52, 39.99], [2.45, 0.59, 37.7], [0.81, 12.77, 46.69], [2.45, 12.77, 44.53], [0.82, 12.77, 42.2], [2.45, 12.69, 39.79], [0.81, 12.75, 37.18], [0.81, 3.06, 46.69], [2.45, 3.06, 44.53], [0.82, 3.06, 42.2], [2.46, 3.07, 40.11], [0.82, 2.93, 38.05]], "relaxed_positions_A": [[2.46, 7.88, 7.07], [2.46, 5.96, 7.83], [0.82, 8.95, 7.87], [2.46, 10.61, 8.26], [2.46, 3.89, 8.46], [0.82, 12.12, 8.73], [2.46, 13.55, 8.75], [0.82, 6.22, 8.98], [2.46, 0.86, 9.56], [0.82, 8.76, 9.93], [0.82, 4.02, 9.78], [0.82, 1.89, 10.23], [0.82, 11.64, 10.72], [2.46, 9.77, 10.76], [0.82, 6.84, 11.09], [2.46, 5.14, 11.09], [2.46, 0.16, 11.48], [2.46, 12.65, 11.84], [2.46, 7.93, 11.88], [0.82, 1.16, 12.37], [2.46, 10.57, 12.85], [0.82, 3.22, 12.92], [2.46, 4.52, 13.12], [0.82, 13.14, 13.35], [0.82, 6.15, 13.61], [2.46, 7.76, 13.91], [0.82, 10.9, 14.12], [2.46, 1.22, 14.17], [0.82, 8.9, 14.87], [2.46, 13.8, 14.92], [0.82, 2.36, 15.13], [2.46, 3.98, 15.43], [2.46, 11.56, 15.69], [0.82, 5.61, 15.92], [2.46, 6.91, 16.12], [0.82, 14.13, 16.2], [2.46, 9.03, 16.69], [0.82, 2.24, 17.2], [0.82, 12.02, 17.27], [0.82, 9.97, 17.6], [0.82, 5.06, 17.98], [2.46, 3.24, 18.05], [0.82, 0.34, 18.24], [2.46, 13.09, 18.31], [2.46, 8.18, 18.69], [2.46, 6.13, 19.02], [2.46, 1.34, 19.09], [0.82, 9.12, 19.6], [2.46, 4.02, 20.09], [0.82, 11.24, 20.17], [2.46, 12.54, 20.37], [0.82, 6.6, 20.6], [0.82, 14.17, 20.86], [2.46, 1.22, 21.16], [0.82, 4.35, 21.37], [2.46, 9.25, 21.42], [0.82, 2.36, 22.12], [2.46, 7.25, 22.17], [0.82, 10.39, 22.38], [2.46, 12.0, 22.68], [2.46, 5.01, 22.94], [0.82, 13.63, 23.17], [2.46, 0.36, 23.37], [0.82, 7.58, 23.44], [2.46, 2.48, 23.94], [0.82, 10.27, 24.44], [0.82, 5.47, 24.52], [0.82, 3.43, 24.85], [0.82, 13.09, 25.23], [2.46, 11.27, 25.29], [0.82, 8.36, 25.49], [2.46, 6.54, 25.55], [2.46, 1.63, 25.94], [2.46, 14.16, 26.27], [2.46, 9.37, 26.34], [0.82, 2.58, 26.85], [2.46, 12.05, 27.34], [0.82, 4.7, 27.42], [2.46, 6.0, 27.61], [0.82, 0.05, 27.84], [0.82, 7.63, 28.11], [2.46, 9.24, 28.41], [0.82, 12.38, 28.61], [2.46, 2.7, 28.66], [0.82, 10.38, 29.37], [2.46, 0.71, 29.42], [0.82, 3.84, 29.62], [2.46, 5.46, 29.92], [2.46, 13.04, 30.19], [0.82, 7.09, 30.42], [2.46, 8.44, 30.9], [0.82, 1.01, 30.66], [2.46, 10.61, 31.26], [0.82, 3.66, 31.74], [0.82, 13.48, 31.7], [0.82, 11.51, 32.19], [0.82, 6.5, 32.54], [2.46, 4.91, 32.25], [0.81, 1.76, 32.64], [2.46, 14.33, 32.76], [2.46, 9.98, 33.47], [2.46, 7.99, 33.34], [2.45, 1.95, 33.9], [0.82, 10.87, 34.41], [2.46, 4.74, 34.29], [0.82, 12.96, 35.1], [2.46, 14.39, 34.86], [0.82, 7.94, 34.91], [0.82, 1.28, 36.3], [2.46, 3.04, 35.65], [0.82, 5.78, 35.03], [0.82, 4.32, 36.6], [2.45, 5.45, 46.67], [0.82, 5.46, 44.5], [2.46, 5.45, 42.18], [0.82, 5.54, 39.96], [2.46, 5.49, 37.71], [2.45, 10.31, 46.67], [0.82, 10.31, 44.5], [2.46, 10.31, 42.18], [0.82, 10.31, 39.8], [2.46, 10.39, 37.56], [0.81, 7.88, 46.67], [2.46, 7.88, 44.5], [0.82, 7.88, 42.18], [2.46, 7.98, 39.72], [0.82, 8.09, 36.98], [2.45, 0.6, 46.67], [0.82, 0.6, 44.5], [2.46, 0.6, 42.18], [0.82, 0.48, 40.0], [2.46, 0.57, 37.7], [0.81, 12.74, 46.67], [2.46, 12.74, 44.5], [0.82, 12.74, 42.18], [2.46, 12.66, 39.8], [0.82, 12.72, 37.17], [0.81, 3.03, 46.67], [2.46, 3.03, 44.5], [0.82, 3.03, 42.18], [2.46, 3.01, 40.1], [0.82, 2.85, 38.05]], "largest_force_eV_per_A": 0.037}, "notes_on_the_results": {"warnings": ["The Fermi level has reached r²SCAN's own conduction band, whose carriers hold it back, so the barriers are less sure. The edges are read just behind the relaxed atoms.", "A negative barrier's size isn't reliable, since the edges were corrected after the charge had settled, and the k-mesh misses the band's extremum. It means that there is little or no barrier, and that the other is about the gap."]}, "run_times": ["structure search with the learned potential PET-MAD and D3 (142 atoms): 281 s on 16 vCPUs (AMD EPYC).", "r²SCAN+rVV10 potentials and edges of a bulk crystal in our DFT code (28 atoms): 6 s on 16 vCPUs (AMD EPYC).", "HSE06 band edges of a bulk crystal in our DFT code (28 atoms): 8 s on 60 vCPUs (Intel Xeon).", "r²SCAN+rVV10 relaxation of a slab in our DFT code, 3 runs (30 to 142 atoms): 51 to 599 s each on 16 vCPUs (AMD EPYC, Intel Xeon).", "r²SCAN+rVV10 single point of a slab in our DFT code, 3 runs (30 to 142 atoms): 24 to 387 s each on 16 vCPUs (AMD EPYC, Intel Xeon)."]}